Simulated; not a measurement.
{"material": "Pm-3m RuAl(100) on P-42m AgIn₅Se₈(001)", "family": "metals on semiconductors and insulators", "design": {"substrate": "AgIn5Se8", "film": "RuAl", "fit": 1}, "method": "One abrupt interface between two stoichiometric slabs in vacuum, at 0 K, with the film strained to the substrate. Indices are on the axes of each space group's standard setting. Each crystal was relaxed beforehand in r²SCAN+rVV10 in VASP. The learned potential PET-MAD ranked its faces and endings, and with D3 chose the arrangement, and but for magnetic metals and some other magnets set the film's thinning and inner displacements and each slab's far face, which DFT holds as they are. r²SCAN+rVV10 in our DFT code (PAW, 480 eV, dipole correction) relaxed up to 6 Å on each side of the interface, and the same atoms of each slab alone, for up to three pairs of endings. The values are those of the pair with the highest work of separation less the cost of its two cuts, which is the potential's less what the bare slabs gain in DFT. Band edges are those of the unstrained bulk crystals in HSE06, plus any spin–orbit shift from r²SCAN in VASP, lined up by the atoms' potentials in each slab's middle, and followed to the interface along any field there.", "check_against_measurements": {"summary": "The barriers were compared with published measurements on 249 pairs, whatever face was measured and with a pair's two barriers related by its measured gap, and were 0.45 eV off for electrons and 0.53 for holes (root mean square), with the largest misses on wide gaps. Their differences between two substrates under one metal beat predicting none, though for electrons only narrowly without the gaps of over 5 eV, but those between two metals on one substrate didn't: they were 0.44 eV off against 0.38, though 70% of those measured at 0.2 eV or more had the right sign. The works were compared with those of 62 pairs, mostly from liquid drops on ceramics or glass and then raised by 28% (the median by which the solid metals' calculated surface energies exceed their liquids' measured surface tensions), and were 0.76 J/m² too high on average, most of all on nitrides, SiC and diamond, and their differences were worse than predicting none (1.04 against 0.54 J/m²). The dipole is unchecked. Where two metals' barriers were calculated to differ by 0.65 eV or more, the measured difference was typically a third of that, so a ranking of metals is the calculation's, and may not hold in real contacts. The 25 electron barriers that were calculated at 0.6 eV or less, with 1.5 eV or more for holes, were 0.5 eV too low on average. About a fifth of the library was added after this comparison: most of its magnets, ordered alloys and semimetals, every crystal of over 24 atoms, and those with Pr, Nd or a noble gas. Eleven electron barriers with those metals, seven of them Cr's, were then 0.77 eV off, or 0.43 without Cr on BN, which was 2.2 eV too low. Three more were stopped unfinished.", "properties": {"electron barrier": {"bar": "missed, with an error in a change of substrate of 0.63 eV, against a bar of 0.40 and 1.31 for predicting no change", "least_change_taken_as_resolved": "0.65 eV"}, "hole barrier": {"bar": "missed, with an error in a change of substrate of 0.80 eV, against a bar of 0.40 and 1.71 for predicting no change", "least_change_taken_as_resolved": "0.8 eV"}}, "failed": {"a barrier's change between two metals on one substrate": "an error of 0.44 eV, against a bar of 0.40 and 0.38 for predicting no change", "work of separation": "an error in a change of 1.04 J/m², against a bar of 0.45 and 0.54 for predicting no change"}}, "known_limit": "Against measurements of liquid metals on crystals with a gap, this method's works of separation did worse than predicting no change. They are those of ideal, clean faces, and can be many times the measured ones, above all on diamond, SiC and nitrides.", "warnings": ["Nothing tests how far the two crystals would react in time, or whether this interface could be grown. Other faces, endings or oxygen contents can give very different values."], "caution": "Some of these results are doubtful; see the notes after them.", "substrate": {"formula": "AgIn5Se8", "space_group": "P-42m", "lattice_lengths_A": [5.809, 5.809, 11.733], "face": "(001)", "cells_in_the_ending": 2, "outer_planes_before_relaxing": "Ag, Se₄ at 1.4 Å, In₄ at 2.9 Å", "on_the_relaxed_bare_face": "each element's outermost atom lies at a depth of 0.0 Å for Ag, 0.1 Å for Se and 1.7 Å for In", "hse06_gap_eV": 1.18, "r2scan_rvv10_gap_without_spin_orbit_coupling_eV": 0.64, "spin_orbit_coupling_included": true, "bare_ionisation_energy_eV": 6.03, "bare_electron_affinity_eV": 4.85}, "film": {"formula": "RuAl", "space_group": "Pm-3m", "lattice_lengths_A": [2.979, 2.979, 2.979], "face": "(100)", "cells_in_the_ending": 1, "outer_planes_before_relaxing": "Ru, Al at 1.5 Å, Ru at 3.0 Å", "on_the_relaxed_bare_face": "each element's outermost atom lies at a depth of 0.0 Å for Ru and 1.5 Å for Al", "note": "The lattice lengths are the unstrained crystal's, and the bare levels the strained film's.", "bare_work_function_eV": 4.66}, "fit": "8 cells of RuAl(100) on 2 of AgIn₅Se₈(001), with [010] along [010], in 67.5 Å² and 120 atoms; the film is strained by −2.5% and −2.5% in the plane and +2.7% along its normal", "values": {"electron_barrier_eV": 0.25, "hole_barrier_eV": 0.93, "work_of_separation_J_per_m2": 2.95, "shortest_distance_across_A": 2.39, "interface_dipole_eV": -0.43}, "standard_errors": {}, "definitions": {"electron_barrier_eV": "The substrate's conduction edge less the Fermi level.", "hole_barrier_eV": "The Fermi level less the substrate's valence edge.", "work_of_separation_J_per_m2": "The energy to part the interface into two relaxed slabs, with the film still strained.", "shortest_distance_across_A": "The shortest distance between an atom of the substrate and one of the film.", "interface_dipole_eV": "How far joining raises the film's levels against the substrate's, from where a common vacuum level puts them."}, "search": ["the learned potential PET-MAD, with D3's dispersion, relaxed 32 placings of 2 pairs of endings, and has a work of separation of 3.15 J/m² for this one", "AgIn₅Se₈(001) is made neutral by a partly filled outer plane, and ends, before relaxing and in 2 cells of its face, in Ag, Se₄ at 1.4 Å, In₄ at 2.9 Å", "RuAl ends, before relaxing and in one cell of its face, in Ru, Al at 1.5 Å, Ru at 3.0 Å"], "other_endings": [], "bonding": "shortest distance across 2.39 Å (Ru–Se, the film's atom first); contacts within 1.17 times their covalent radii and 0.7 Å of both atoms' shortest: Ru–Se 23.7 per nm² at 2.39–2.55 Å, Ru–In 17.8 per nm² at 2.67–2.86 Å, Ru–Ag 5.9 per nm² at 2.80–2.85 Å", "structure": {"cell_A": [[0.0, 5.809, 0.0], [-11.618, 0.0, 0.0], [0.0, 0.0, 46.08]], "symbols": "Ag Se Se Se Se In In In In Se Se Se Se In In Se Se Se Se In In In In Se Se Se Se Ag Ag Se Se Se Se In In In In Se Se Se Se In In Se Se Se Se In In In In Se Se Se Se Ag Al Ru Al Ru Al Ru Al Ru Al Ru Al Ru Al Ru Al Ru Al Ru Al Ru Al Ru Al Ru Al Ru Al Ru Al Ru Al Ru Al Ru Al Ru Al Ru Al Ru Al Ru Al Ru Al Ru Al Ru Al Ru Al Ru Al Ru Al Ru Al Ru Al Ru Al Ru Al Ru", "substrate_atoms": 56, "positions_from_the_learned_potential_A": [[-0.0, 0.0, 6.68], [-1.73, 1.73, 6.88], [-4.37, 4.37, 6.81], [-7.25, 1.46, 6.82], [-9.89, 4.08, 6.88], [-11.62, 2.91, 8.42], [-3.01, 5.8, 8.37], [-5.81, 2.91, 8.32], [-8.6, 0.02, 8.38], [-1.34, 4.53, 10.05], [-4.52, 1.35, 10.07], [-7.1, 4.46, 10.08], [-10.28, 1.29, 10.05], [-2.9, 2.9, 11.39], [-8.71, 2.9, 11.39], [-1.31, 1.31, 12.69], [-4.5, 4.5, 12.69], [-7.11, 1.31, 12.69], [-10.31, 4.5, 12.69], [-2.9, 0.0, 14.37], [0.0, 2.9, 14.37], [-8.71, 0.0, 14.37], [-5.81, 2.9, 14.37], [-1.6, 4.21, 15.89], [-4.21, 1.6, 15.89], [-7.41, 4.21, 15.89], [-10.02, 1.6, 15.89], [0.0, 0.0, 17.25], [-5.81, 0.0, 17.25], [-1.6, 1.6, 18.62], [-4.21, 4.21, 18.62], [-7.41, 1.6, 18.62], [-10.02, 4.21, 18.62], [0.0, 2.9, 20.13], [-2.9, 0.0, 20.13], [-5.81, 2.9, 20.13], [-8.71, 0.0, 20.13], [-1.31, 4.5, 21.81], [-4.5, 1.31, 21.81], [-7.11, 4.5, 21.81], [-10.31, 1.31, 21.81], [-2.9, 2.9, 23.12], [-8.71, 2.9, 23.12], [-1.62, 1.0, 24.54], [-4.62, 4.33, 24.43], [-7.83, 0.9, 24.55], [-10.72, 3.73, 24.45], [-4.8, 4.35, 26.98], [-1.81, 1.53, 27.04], [-10.56, 0.49, 24.6], [-7.57, 1.55, 27.11], [-1.81, 4.42, 27.44], [-4.71, 1.47, 27.57], [-10.35, 4.42, 27.57], [-10.46, 1.49, 27.53], [-7.59, 4.43, 27.06], [-4.67, 4.41, 39.4], [-6.13, 2.95, 38.06], [-4.67, 4.4, 36.51], [-6.13, 2.95, 35.02], [-4.67, 4.4, 33.51], [-6.12, 2.96, 32.0], [-4.66, 4.41, 30.45], [-6.11, 2.95, 28.94], [-1.77, 4.41, 39.4], [-3.22, 2.95, 38.06], [-1.77, 4.4, 36.51], [-3.22, 2.95, 35.02], [-1.77, 4.4, 33.5], [-3.23, 2.95, 31.98], [-1.78, 4.4, 30.55], [-3.2, 2.96, 28.86], [-10.48, 4.41, 39.4], [-0.32, 2.95, 38.06], [-10.48, 4.4, 36.51], [-0.32, 2.95, 35.02], [-10.49, 4.41, 33.5], [-0.33, 2.95, 31.97], [-10.48, 4.41, 30.55], [-0.3, 2.98, 28.84], [-7.58, 4.41, 39.4], [-9.03, 2.95, 38.06], [-7.58, 4.4, 36.51], [-9.03, 2.95, 35.02], [-7.58, 4.4, 33.51], [-9.02, 2.95, 32.0], [-7.58, 4.4, 30.52], [-9.07, 2.94, 28.96], [-4.67, 1.5, 39.4], [-6.13, 0.05, 38.06], [-4.67, 1.5, 36.51], [-6.13, 0.05, 35.02], [-4.67, 1.5, 33.51], [-6.12, 0.04, 32.01], [-4.69, 1.5, 30.54], [-6.11, 0.05, 28.94], [-1.77, 1.5, 39.4], [-3.22, 0.05, 38.06], [-1.77, 1.5, 36.51], [-3.22, 0.05, 35.02], [-1.77, 1.5, 33.5], [-3.23, 0.05, 31.98], [-1.8, 1.5, 30.46], [-3.2, 0.03, 28.87], [-10.48, 1.5, 39.4], [-0.32, 0.05, 38.06], [-10.48, 1.5, 36.51], [-0.32, 0.05, 35.02], [-10.49, 1.5, 33.51], [-0.33, 0.06, 31.98], [-10.47, 1.5, 30.56], [-0.31, 0.02, 28.86], [-7.58, 1.5, 39.4], [-9.03, 0.05, 38.06], [-7.58, 1.5, 36.51], [-9.03, 0.05, 35.02], [-7.57, 1.5, 33.51], [-9.02, 0.05, 32.01], [-7.53, 1.5, 30.51], [-9.07, 0.07, 28.97]], "relaxed_positions_A": [[-0.0, 0.0, 6.68], [-1.73, 1.73, 6.88], [-4.37, 4.37, 6.81], [-7.25, 1.46, 6.82], [-9.89, 4.08, 6.88], [-11.62, 2.91, 8.42], [-3.01, 5.8, 8.37], [-5.81, 2.91, 8.32], [-8.6, 0.02, 8.38], [-1.34, 4.53, 10.05], [-4.52, 1.35, 10.07], [-7.1, 4.46, 10.08], [-10.28, 1.29, 10.05], [-2.9, 2.9, 11.39], [-8.71, 2.9, 11.39], [-1.31, 1.31, 12.69], [-4.5, 4.5, 12.69], [-7.11, 1.31, 12.69], [-10.31, 4.5, 12.69], [-2.9, 0.0, 14.37], [0.0, 2.9, 14.37], [-8.71, 0.0, 14.37], [-5.81, 2.9, 14.37], [-1.6, 4.21, 15.89], [-4.21, 1.6, 15.89], [-7.41, 4.21, 15.89], [-10.02, 1.6, 15.89], [0.0, 0.0, 17.25], [-5.81, 0.0, 17.25], [-1.6, 1.6, 18.62], [-4.21, 4.21, 18.62], [-7.41, 1.6, 18.62], [-10.02, 4.21, 18.62], [0.0, 2.9, 20.13], [-2.9, 0.0, 20.13], [-5.81, 2.9, 20.13], [-8.71, 0.0, 20.13], [-1.31, 4.5, 21.81], [-4.5, 1.31, 21.81], [-7.11, 4.5, 21.81], [-10.31, 1.31, 21.81], [-2.9, 2.9, 23.12], [-8.71, 2.9, 23.12], [-1.64, 0.98, 24.57], [-4.66, 4.27, 24.44], [-7.86, 0.9, 24.57], [-10.7, 3.8, 24.41], [-4.81, 4.35, 26.99], [-1.81, 1.52, 27.07], [-10.57, 0.57, 24.67], [-7.58, 1.53, 27.12], [-1.82, 4.41, 27.37], [-4.72, 1.46, 27.56], [-10.34, 4.42, 27.55], [-10.5, 1.47, 27.5], [-7.57, 4.4, 27.03], [-4.68, 4.4, 39.42], [-6.13, 2.94, 38.08], [-4.68, 4.4, 36.53], [-6.13, 2.94, 35.04], [-4.67, 4.4, 33.53], [-6.12, 2.95, 32.01], [-4.66, 4.39, 30.45], [-6.12, 2.93, 28.96], [-1.77, 4.4, 39.42], [-3.23, 2.94, 38.08], [-1.77, 4.4, 36.53], [-3.23, 2.94, 35.04], [-1.78, 4.4, 33.52], [-3.23, 2.94, 31.99], [-1.78, 4.39, 30.53], [-3.21, 2.96, 28.83], [-10.49, 4.4, 39.42], [-0.32, 2.94, 38.08], [-10.49, 4.4, 36.53], [-0.32, 2.94, 35.04], [-10.49, 4.4, 33.51], [-0.33, 2.93, 31.99], [-10.49, 4.4, 30.54], [-0.32, 2.99, 28.83], [-7.58, 4.4, 39.42], [-9.04, 2.94, 38.08], [-7.58, 4.4, 36.53], [-9.04, 2.94, 35.04], [-7.59, 4.39, 33.52], [-9.03, 2.94, 32.0], [-7.59, 4.39, 30.5], [-9.08, 2.94, 28.94], [-4.68, 1.49, 39.42], [-6.13, 0.04, 38.08], [-4.68, 1.49, 36.53], [-6.13, 0.04, 35.04], [-4.68, 1.49, 33.53], [-6.12, 0.03, 32.01], [-4.68, 1.49, 30.51], [-6.13, 0.04, 28.96], [-1.77, 1.49, 39.42], [-3.23, 0.04, 38.08], [-1.77, 1.49, 36.53], [-3.23, 0.04, 35.04], [-1.78, 1.49, 33.52], [-3.23, 0.04, 31.99], [-1.81, 1.49, 30.45], [-3.21, 0.01, 28.85], [-10.49, 1.49, 39.42], [-0.32, 0.04, 38.08], [-10.49, 1.49, 36.53], [-0.32, 0.04, 35.04], [-10.49, 1.49, 33.53], [-0.34, 0.05, 31.99], [-10.49, 1.49, 30.53], [-0.32, 0.0, 28.88], [-7.58, 1.49, 39.42], [-9.04, 0.04, 38.08], [-7.58, 1.49, 36.53], [-9.04, 0.04, 35.04], [-7.58, 1.49, 33.52], [-9.03, 0.04, 32.0], [-7.55, 1.49, 30.5], [-9.07, 0.06, 28.96]], "largest_force_eV_per_A": 0.017}, "notes_on_the_results": {"warnings": ["AgIn₅Se₈'s bare levels, and so the dipole, are those of its partly filled plane, and may be far from a real surface's. So may the line-up, where the crystals hardly bond.", "The joined cell has rearranged, moving an atom of Ag in AgIn₅Se₈ by 3.0 Å, and another search could end elsewhere.", "The crystals have begun to react or mix, and the values include that. These atoms have lost at least half of their shortest bonds to their own crystal, and are bonded to the other: 1 Se of AgIn₅Se₈ (from In to Ru)."]}, "run_times": ["structure search with the learned potential PET-MAD and D3 (120 atoms): 262 s on 16 vCPUs (AMD EPYC).", "r²SCAN+rVV10 potentials and edges of a bulk crystal in our DFT code (14 atoms): 7 s on 16 vCPUs (AMD EPYC).", "HSE06 band edges of a bulk crystal in our DFT code (14 atoms): 17 s on 16 vCPUs (AMD EPYC).", "r²SCAN+rVV10 relaxation of a slab in our DFT code, 3 runs (56 to 120 atoms): 39 to 524 s each on 16 vCPUs (AMD EPYC, Intel Xeon).", "r²SCAN+rVV10 single point of a slab in our DFT code, 3 runs (56 to 120 atoms): 78 to 416 s each on 16 vCPUs (Intel Xeon)."]}